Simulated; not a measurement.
{"formula": "La4Au5Zn3", "space_group": "Pm", "property": "plasma frequency and Fermi velocity", "method": {"name": "r²SCAN", "program": "The DFT code and BoltzTraP2 26.3.1", "known_error": "In our tests on 28 metals, its plasma frequencies missed the measured ones by 13% in the median and were mostly too high, most of all in the magnets Fe and FeSn, at 1.7 and 2.6 times the measured."}, "notes": ["BoltzTraP2 interpolated the bands from 4206 irreducible k-points. The sums over the Fermi surface are at 300 K, without spin–orbit coupling. The plasma frequency is Drude's, unscreened. All electrons are taken to have one mean free path λ, which isn't calculated. Correlations that make electrons heavier are left out."], "structure": {"cell": {"a": 7.418, "b": 4.648, "c": 8.076, "beta": 90.5}, "sites": [["La", "1a", 0, 0, 0], ["La", "1a", 0.4975, 0, 0.0554], ["La", "1b", 0.0065, 0.5, 0.5466], ["La", "1b", 0.5108, 0.5, 0.4952], ["Au", "1a", 0.2332, 0, 0.3613], ["Au", "1a", 0.7165, 0, 0.7068], ["Au", "1a", 0.7838, 0, 0.3638], ["Au", "1b", 0.2804, 0.5, 0.859], ["Au", "1b", 0.7805, 0.5, 0.1681], ["Zn", "1a", 0.2986, 0, 0.6937], ["Zn", "1b", 0.215, 0.5, 0.1916], ["Zn", "1b", 0.7009, 0.5, 0.8513]], "relaxed_in": "r²SCAN", "starting_structure": "a guess, made by putting other elements into another crystal's structure, and relaxing or resizing it with learned potentials"}, "values": {"plasma_frequency_eV": 3.02, "rms_fermi_velocity_1e5_m_per_s": 3.57, "resistivity_times_mean_free_path_1e-16_ohm_m2": 22.0, "lowest_plasma_frequency_eV": 2.59, "highest_plasma_frequency_eV": 3.35, "resistivity_times_mean_free_path_along_best_axis_1e-16_ohm_m2": 19.8, "resistivity_times_mean_free_path_along_worst_axis_1e-16_ohm_m2": 27.1}, "ground_state": {"method": "r²SCAN", "program": "dft", "energy_above_hull_meV_per_atom": 7, "magnetic_order": "none"}, "notes_on_the_results": {"notes": ["The plasma frequency is 3.35 eV along b, 3.08 along c and 2.59 along a, with a root mean square of 3.02. On their own k-mesh, these sums have 0.64 states per eV and atom at the Fermi level.", "The resistivity times λ is 19.8 × 10⁻¹⁶ Ω m² along b, 20.4 along c and 27.1 along a, with a harmonic mean of 22.0."]}, "run_times": {"this_property": ["r²SCAN single point with band energies, 14 runs (12 atoms, 168 k-points): from 25 s (bands at 84 k-points) to 89 s (bands at 841 k-points) on 16 vCPUs (AMD EPYC), summing to 14 min.", "BoltzTraP2, band interpolation and Boltzmann transport, 4 runs (12 atoms): from 3 s (9 bands, 84 irreducible k-points) to 11 s (10 bands, 1,500 irreducible k-points) on 4 vCPUs (Intel Xeon), summing to 21 s.", "BoltzTraP2, band interpolation and Boltzmann transport (12 atoms, 10 bands, 4,206 irreducible k-points): 49 s on 32 vCPUs (AMD EPYC).", "Together these used 4.3 vCPU-hours."]}}